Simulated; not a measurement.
{"formula": "Ta3CoAl2N", "space_group": "Fd-3m", "property": "Bader charges", "method": {"name": "r²SCAN, with Bader's analysis of the density", "program": "our DFT code", "known_error": "In our tests on over 100 crystals, our DFT code's and VASP's mean charges of an element differed by 0.01 e in the median, and by about 0.3 e at most, in perchlorates, where our DFT code's match a calculation with all the electrons."}, "notes": ["A Bader charge is not an oxidation state: in a salt it's usually smaller, and in an alloy it also counts how the atoms share the space.", "Our own script averages the atoms' charges, and gives any maximum of the density on a bond between two like atoms of a non-metal or metalloid to those atoms.", "Electrons between the atoms, as in an electride, count as an atom's unless the density has a maximum there.", "The values leave out spin–orbit coupling.", "The remaining notes are on the crystal's structure and ground state.", "r²SCAN can give a metal moments that are too large, or that the real one lacks, and can choose the wrong order."], "values": {"mean_charges_e": {"Ta": 0.81, "Co": -2.64, "Al": 1.04, "N": -1.87}, "mean_basin_volumes_Å3": {"Ta": 15.4, "Co": 20.9, "Al": 8.8, "N": 9.7}}, "structure": {"origin_choice": 2, "cell": {"a": 11.476}, "sites": [["Ta", "48f", 0.4353, 0.125, 0.125], ["Co", "16c", 0, 0, 0], ["Al", "32e", 0.2071, 0.2071, 0.2071], ["N", "16d", 0.5, 0.5, 0.5]], "relaxed_in": "r²SCAN", "starting_structure": "a guess, made by putting other elements into another crystal's structure, and relaxing or resizing it with learned potentials"}, "ground_state": {"method": "r²SCAN", "program": "our DFT code", "energy_above_hull_meV_per_atom": 0, "magnetic_order": "antiferromagnetic"}, "run_times": {"this_property": ["Our DFT code, r²SCAN single point with Bader charges (56 atoms, 108 k-points, spin-polarised): 4.2 min on 16 vCPUs (AMD EPYC)."]}}